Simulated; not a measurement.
{"formula": "Ca13Ga14", "space_group": "C2/m", "property": "Bader charges", "method": {"name": "r²SCAN, with Bader's analysis of the density", "program": "our DFT code", "known_error": "In our tests on over 100 crystals, our DFT code's and VASP's mean charges of an element differed by 0.01 e in the median, and by about 0.3 e at most, in perchlorates, where our DFT code's match a calculation with all the electrons."}, "notes": ["Sites are numbered by element in the order of the structure's list, and are given only where an element's atoms differ by 0.05 e or more.", "A Bader charge is not an oxidation state: in a salt it's usually smaller, and in an alloy it also counts how the atoms share the space.", "Our own script averages the atoms' charges, and gives any maximum of the density on a bond between two like atoms of a non-metal or metalloid to those atoms.", "Electrons between the atoms, as in an electride, count as an atom's unless the density has a maximum there."], "structure": {"cell": {"a": 15.115, "b": 9.53, "c": 9.479, "beta": 108.72}, "sites": [["Ca", "2a", 0, 0, 0], ["Ca", "4i", 0.193, 0, 0.5836], ["Ca", "4i", 0.4949, 0, 0.2943], ["Ca", "8j", 0.1407, 0.2193, 0.2752], ["Ca", "8j", 0.1466, 0.204, 0.8659], ["Ga", "4g", 0, 0.3483, 0], ["Ga", "4h", 0, 0.2221, 0.5], ["Ga", "4i", 0.0015, 0, 0.667], ["Ga", "4i", 0.2563, 0, 0.1499], ["Ga", "4i", 0.3404, 0, 0.9263], ["Ga", "8j", 0.1572, 0.3656, 0.5812]], "relaxed_in": "r²SCAN", "starting_structure": "a guess, made by putting other elements into another crystal's structure, and relaxing or resizing it with learned potentials"}, "values": {"mean_charges_e": {"Ca": 1.29, "Ga": -1.2}, "charges_of_unlike_sites_e": {"Ca1": 1.2, "Ca2": 1.29, "Ca3": 1.32, "Ca4": 1.29, "Ca5": 1.29, "Ga1": -1.48, "Ga2": -0.69, "Ga3": -1.46, "Ga4": -1.29, "Ga5": -1.2, "Ga6": -1.12}, "mean_basin_volumes_Å3": {"Ca": 15.8, "Ga": 31.5}}, "ground_state": {"method": "r²SCAN", "program": "our DFT code", "energy_above_hull_meV_per_atom": 22, "magnetic_order": "none"}, "run_times": {"this_property": ["Our DFT code, r²SCAN single point with Bader charges (27 atoms, 144 k-points): 44 s on 16 vCPUs (Intel Xeon)."]}}